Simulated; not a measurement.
{"capacitor": "A film of polar (Pca2₁) Hf₀.₅Zr₀.₅O₂ (001), 8 cation planes thick, at the polar bulk's lattice, between Ti-ended TiN(111) electrodes, polarised upwards, with one added H atom in the bottom electrode", "model": "It's a periodic stack at 0 K, which starts as one domain with abrupt, coherent interfaces, though the search may move their outermost anions. One slab of the electrode joins the film's top to the next image's bottom, which shorts the capacitor. The cell's area is 79.2 Å², each plane has 6 of the film's cations, and the electrodes are strained onto it. The alloy is one ordered arrangement, with the same composition in every layer, so its gap can differ from a random alloy's. Unless a change is named, the film starts stoichiometric, with each face ending in half of a plane of O, one for each outermost cation. Polarisation is counted from the cubic fluorite's, with every O kept between its two planes of cations.", "method": "Plane-wave PAW DFT in VASP 6.6.1 at 520 eV, with 2 irreducible k-points, Gaussian smearing of 0.15 eV and no spin. For each face the learned potential PET-MAD proposed structures, from a basin-hopping search of the registry and the outermost atoms' places, at one orientation of the electrode. Where it found several low ones, they were ranked by three DFT steps each, in a film of 6 cation planes whose middle was held as in the bulk. The whole stack's atoms and its third cell vector were then relaxed in r²SCAN+rVV10, with PET-MAD proposing the steps. Every other method is a single point on that structure. In that relaxed stack PET-MAD tried 24 places for the atom. After three DFT steps its best starts had 0.00 eV and 0.18 eV over the one that was relaxed in r²SCAN+rVV10, as a neutral cell. The defect repeats every 79 Å² (1.3×10¹⁴ cm⁻²), with its nearest image 5.2 Å away. A defect can trade electrons with the electrodes, and a charged one is then a sheet of charge, which can cost more than a dilute one would. The H comes from H₂ at 0 K, with no zero-point energy or correction of the molecule's binding. Where atoms took each other's sites, the defect is given where it ended. The bands' shifts are those of the electrostatic potential at the cations. A barrier is the distance from the Fermi level to the film's band edge, extrapolated to its outermost cations along the straight line of the electrostatic potential at its middle's atoms, whose slope is the field. In a polar (001) fluorite that line is fitted with a tail from each face, which falls to 31% a plane, so its field is the one that the middle would have without the faces' distortions. r²SCAN+rVV10's edges are those of a crystal that repeats the film's middle, on a Γ-centred mesh and without spin–orbit coupling. A layer's offset is null where it lacks a fifth or more of the bulk's anions.", "known_errors": "These energies have no measured values to be checked against. Faces of nearly the same energy can have very different barriers, and the search can miss a lower one. Between HfO₂, Hf₀.₅Zr₀.₅O₂ and ZrO₂ on one electrode, beyond the usual shift between those films, 30% of the barriers differed by over 0.25 eV (14% of their mean), and the worst by 2.5 eV, which can reverse the change on switching. So such a difference may come from the face that was found, and not from the film or electrode.", "numerical_checks": "The relaxation took 11 DFT points, and left a largest force of 0.050 eV/Å. A single point with spin ended with moments of up to 0.28 µB, on Ti, and an energy 0.079 eV a cell lower.", "the_film's_bulk": {"lattice": "stress-free", "atoms_in_its_cell": 12, "that_cell's_r²SCAN+rVV10_edges_A": [5.245, 5.035, 5.057], "angles_deg": [90.0, 90.0, 90.0], "gaps_eV": {"r²SCAN+rVV10": 4.59, "PBEsol": 4.03, "LDA": 3.97, "RPBE": 4.14, "TASK": 5.33, "HSE06": 5.75}, "the_polar_phase's_r²SCAN+rVV10_polarisation_across_the_film_uC_per_cm2": 54.7, "its_PBEsol_optical_permittivity": 5.22}, "the_electrodes": {"crystal": "rock-salt TiN", "face": "Ti-ended TiN(111)", "r²SCAN+rVV10_bulk_a_b_c_A": [4.222, 4.222, 4.222], "principal_strains_to_fit_the_film_percent": [1.4, 1.2], "atomic_planes": 7, "atoms_in_its_first_plane": {"Ti": 10}}, "energy_to_make_it_eV": {"r²SCAN+rVV10": 1.97, "PBEsol": 1.83, "LDA": 1.69, "RPBE": 2.1, "the_methods_agree_in_sign": "yes", "PBEsol_on_a_finer_k-mesh": 1.86, "r²SCAN+rVV10_with_spin": 2.0}, "without_the_defect": {"outcome": "It stays polar, with 90% of the bulk's polarisation across its middle, though at a face it became distorted.", "r²SCAN+rVV10_barriers_at_the_bottom_and_top_eV": {"for_electrons": [0.93, 0.39], "for_holes": [3.65, 4.19]}, "r²SCAN+rVV10_upward_field_MV_per_cm": -3.1}, "r²SCAN+rVV10_surroundings": {"the_moved_or_added_atom": {"height_above_the_bottom_cation_plane_A": -5.36, "its_nearest_atoms_A": "Ti 1.74; Ti 1.75; Ti 1.75; N 1.91; N 2.05; N 2.06; N 2.07; Ti 2.20", "Bader_charge_e": -0.4, "depth_past_the_electrode's_first_plane_of_metal_A": 2.58}, "electrons_that_the_electrode's_own_atoms_gain_at_the_bottom_and_top_by_Bader": [-0.32, -0.16], "cation_planes_from_the_bottom": {"height_A": [0.0, 2.49, 5.03, 7.56, 10.09, 12.63, 15.14, 17.44], "cations'_offset_above_their_layer's_anions_A": [null, 0.25, 0.26, 0.27, 0.26, 0.26, 0.18, null], "that_offset_in_the_bulk_A": [0.29, 0.29, 0.29, 0.29, 0.29, 0.29, 0.29, 0.29], "states_at_the_Fermi_level_per_eV_and_cation": [0.19, 0.012, 0.0018, 0.00033, 0.0014, 0.016, 0.059, 0.32], "cations'_mean_Bader_charge_e": [2.18, 2.67, 2.67, 2.67, 2.67, 2.63, 2.54, 1.96], "that_offset_without_the_defect_A": [null, 0.25, 0.26, 0.26, 0.26, 0.26, 0.18, null], "the_defect's_shift_of_the_bands_against_the_Fermi_level_eV": [0.0, -0.02, -0.02, -0.02, -0.02, -0.02, -0.01, 0.0]}}, "r²SCAN+rVV10_structure": {"formula": "O96Hf24Zr24Ti40N30H1", "cell_A": [[5.245, 0.0, 0.0], [0.005, 15.105, 0.0], [0.865, -7.732, 29.958]], "only_these_atoms_are_printed": "those within 4.5 Å of the defect", "atoms_x_y_z_A": "N 4.26 4.52 -8.74; N 1.63 3.01 -8.73; N 1.60 6.04 -8.69; Ti 2.47 1.50 -7.58; Ti 2.49 4.52 -7.56; Ti 2.52 7.56 -7.55; Ti 5.08 3.02 -7.54; Ti 5.13 6.04 -7.51; N 3.40 6.09 -6.34; N 3.38 2.96 -6.34; N 0.74 1.52 -6.33; N 0.66 4.52 -6.32; N 0.75 7.55 -6.29; H 2.48 4.54 -5.36; Ti 4.24 1.50 -5.08; Ti 1.63 3.03 -5.06; Ti 4.24 7.56 -5.05; Ti 1.63 6.03 -5.04; Ti 4.19 4.52 -5.03; N 2.47 1.50 -3.88; N 2.49 7.56 -3.86; N 5.13 3.01 -3.85; N 5.11 6.07 -3.84; N 2.51 4.50 -3.45; Ti 0.71 4.55 -2.75; Ti 0.69 1.50 -2.74; Ti 3.39 6.09 -2.72; Ti 3.41 2.93 -2.72; Ti 0.77 7.57 -2.71"}, "run_times": ["r²SCAN+rVV10 relaxation of the film's bulk crystal in VASP (12 atoms): 974 s on 32 vCPUs (AMD EPYC).", "r²SCAN+rVV10, PBEsol, LDA, RPBE, TASK band edges of the film's bulk crystal in VASP (12 atoms): 110 s on 32 vCPUs (AMD EPYC).", "HSE06 band edges of the film's bulk crystal in VASP (12 atoms): 2,856 s on 32 vCPUs (AMD EPYC).", "r²SCAN+rVV10 Berry phases and PBEsol optical permittivity of the film's bulk crystal in VASP (12 atoms): 1,084 s on 32 vCPUs (AMD EPYC).", "r²SCAN+rVV10 relaxation of an electrode's bulk crystal in VASP (8 atoms): 752 s on 16 vCPUs (AMD EPYC).", "r²SCAN+rVV10 relaxation and single points of a molecule in VASP (2 atoms): 117 s on 16 vCPUs (AMD EPYC).", "search for an interface's structure with the learned potential PET-MAD, 2 runs (142 atoms): 795 to 835 s each on 32 vCPUs (AMD EPYC).", "first relaxation of a capacitor with the learned potential PET-MAD, 8 runs (178 to 214 atoms): 18 to 47 s each on 8 vCPUs (AMD EPYC, Intel Xeon).", "r²SCAN+rVV10 relaxation of a capacitor in VASP, with steps from PET-MAD, 12 runs (178 to 215 atoms): 3,230 to 9,263 s each on 32 vCPUs (AMD EPYC, Intel Xeon).", "search for a defect's site with the learned potential PET-MAD (214 atoms): 100 s on 32 vCPUs (AMD EPYC).", "r²SCAN+rVV10 single point of a capacitor in VASP, with Bader charges by critic2, 2 runs (214 to 215 atoms): 2,082 to 2,504 s each on 32 vCPUs (AMD EPYC).", "PBEsol, LDA, RPBE single points of a capacitor in VASP, 2 runs (214 to 215 atoms): 2,857 to 5,534 s each on 32 vCPUs (AMD EPYC, Intel Xeon).", "PBEsol single point of a capacitor in VASP, 2 runs (214 to 215 atoms): 1,760 to 3,536 s each on 32 vCPUs (AMD EPYC, Intel Xeon).", "r²SCAN+rVV10 single point of a capacitor with spin in VASP, 2 runs (214 to 215 atoms): 3,658 to 5,934 s each on 32 vCPUs (AMD EPYC).", "TASK single point of a capacitor in VASP (214 atoms): 1,863 s on 32 vCPUs (AMD EPYC).", "r²SCAN+rVV10 band edges and Berry phase of a crystal that repeats the film's middle in VASP (12 atoms): 80 s on 32 vCPUs (AMD EPYC)."]}